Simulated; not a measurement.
{"property": "binding of a point defect to a dislocation", "host": "Al", "host_structure": "fcc", "dislocation": "1/2⟨110⟩ 60° dislocation", "burgers_vector": "1/2⟨110⟩, 2.84 Å long", "line": "⟨110⟩", "glide_plane": "{111}", "defect": "interstitial Al", "series": ["Interstitials at the 1/2⟨110⟩ 60° dislocation in Al, by defect", "Interstitial Al at the dislocations of Al, by dislocation", "Interstitial Al at the 1/2⟨110⟩ 60° dislocation in fcc elements, by host"], "definition": "The defect's energy in the perfect crystal less that at its best place found at the core, each over the same cell without it, so that a positive value means attraction. The defect is defined by the atoms added and removed, and may take any shape.", "cell": "A periodic cell of 630 atoms, 8.5 Å long along the line, has two straight dislocations of opposite sign. Each lies 24 Å from the nearest other, and the cell was strained to cancel its mean normal stresses across the line, which leaves shear stresses of up to 0.4 GPa. Like dislocations repeat every 43 Å on a glide plane, which makes a split or spread core narrower than a lone one. One dislocation takes the defect.", "method": "Plane-wave PAW DFT in our DFT code, at 0 K, with no vibrations or spin–orbit coupling. Every run has a cutoff of 330 eV (the middle of its fade, and below the program's default for many elements) and Gaussian smearing of 0.25 eV. PBEsol relaxed the structures, at its own lattice. The values in r²SCAN and RPBE are single points on those, scaled to each one's own volume. Each supercell's energy follows our DFT code's search for lower electronic states, magnetic ones included. The reference is a perfect supercell of 243 atoms with the same length along the line. Forces are under 0.02 eV/Å, with the atoms over 11 Å across the line from the defect held, on a 1×1×2 k-mesh that is shifted by a quarter step. Half-shifted meshes of 2×2×7 and 3×3×7 in the two cells, run from the same moments with no new search, change PBEsol's binding by -0.03 eV, which is added to each method's value. They also decide between places within 0.08 eV.", "search": "At the core the learned potential PET-MAD made 80 relaxations, from unlike hollows and other places and from random leaps. DFT relaxed 3 structures: the lowest of those. The perfect crystal was searched likewise, with 4 in DFT.", "known_errors": "This kind of calculation narrowly missed its check against measurements. r²SCAN gave 9 of 13 bindings within a factor of 1.5 (median error 18%), while H in Al, N in Fe, O in Ta and Ag in Al were 36 to 70% too weak. Differences between like cases had 13 of 16 signs right, but a median error of 53%, where 50% was allowed. That covers only the hosts Al, Fe, Ni, Cu, Ag, Ta and W. In a test with embedded-atom potentials, this cell bound a vacancy 15% more strongly in Al and 26% more strongly in Cu than a cell over twice as wide. In 5 DFT repeats, a line at least half as long again changed the binding by 0.015 eV (3%) on average. In 11 random cases, a search twice as wide and from another seed changed none by over 0.03 eV (3%). On nine bindings in Al, Cu, Mo and W, eight of them in smaller cells, r²SCAN in VASP differed by 0.012 eV (2%) on average, and by at most 0.035 eV (9%). On 27 in Al, Nb and Ta it differed by 0.029 eV (4%) on average, and most for Fe, whose moments differed too: by 0.12 eV (14%) in Ta, and by 0.23 eV in Nb, where our DFT code found no binding. In 58 tests of r²SCAN, PBEsol and RPBE on small cells, these settings gave forces within 0.5% of those at 600 eV with the default cores.", "doubts": ["Some of these results are doubtful; see the notes after them."], "binding_energy_eV": {"PBEsol": 2.3, "r²SCAN": 2.86, "RPBE": 2.2}, "agreement": "All find attraction. They span 0.66 eV, or 27% of their mean size.", "by_place": {"about": "PBEsol's binding at each unlike place that it relaxed, on the relaxations' mesh, plus the finer meshes' change of the best place's binding. So the other rows can be 0.1 eV off.", "columns": ["x from the core's middle (Å)", "y", "the clean site's volume (% over the crystal's)", "nearest atoms", "binding (eV)"], "rows": [[1.2, 1.2, 3.6, "a central Al with 10 Al at 2.56–3.07 Å", 2.3], [1.2, 1.2, 3.6, "9 Al at 0.81–3.10 Å from the defect's middle", 2.3], [1.2, 1.2, 3.6, "a central Al with 10 Al at 2.56–3.06 Å", 2.29]]}, "structures_in_PBEsol": {"about": "Of the main states. Atoms are given in Å from the middle of the defect, with z along the line, and at the core y normal to {111}. The crystal's nearest neighbours are 2.84 Å apart. An interstitial's clean site is the six nearest atoms of the clean cell.", "clean_core": {"atoms_unlike_the_crystal's_by_common_neighbour_analysis_in_2.84_ang_of_line": {"hcp": 4, "other": 4}}, "at_the_core": {"ang_from_the_core's_middle": 1.7, "side": "away from the extra half-plane (stretched)", "clean_site's_Voronoi_volume_percent_over_the_crystal's": 3.6, "nearest_atoms": "a central Al with 10 Al at 2.56–3.07 Å", "host_atoms_that_moved_over_0.3_bonds": 3, "moment_added_to_the_cell_muB": 0.0, "atoms": ["Al 0.04 0.00 0.07", "Al -2.03 -0.07 -1.46", "Al 2.33 0.04 1.22", "Al -1.87 0.02 1.88", "Al 0.81 2.45 -0.70", "Al 2.02 0.14 -1.80", "Al -1.47 -2.32 0.08", "Al 0.85 -2.29 1.42", "Al 0.84 -2.30 -1.46", "Al 0.57 2.07 2.16", "Al -2.00 2.27 0.36", "Al 3.21 -2.23 -0.16", "Al -1.46 -2.37 -2.80", "Al -2.00 2.38 -2.47", "Al -1.46 -2.38 2.95", "Al -0.85 0.08 -4.03", "Al -4.21 0.15 0.29"]}, "in_the_perfect_crystal": {"nearest_atoms": "12 Al at 1.17–3.18 Å from the defect's middle", "host_atoms_that_moved_over_0.3_bonds": 1, "moment_added_to_the_cell_muB": 0.0, "atoms": ["Al 0.97 -0.67 0.00", "Al -0.99 0.68 0.00", "Al -0.01 0.01 2.70", "Al -0.02 0.01 -2.70", "Al -1.59 -2.22 0.00", "Al 1.57 2.24 0.00", "Al 0.81 -2.60 -1.60", "Al 0.81 -2.60 1.60", "Al 2.73 0.10 1.60", "Al 2.73 0.10 -1.60", "Al -0.84 2.62 1.60", "Al -0.84 2.62 -1.60", "Al -2.76 -0.08 -1.60", "Al -2.76 -0.08 1.60", "Al 3.26 -2.30 0.00", "Al -3.28 2.32 0.00", "Al -1.68 -2.34 2.85", "Al 1.65 2.36 -2.85", "Al 1.65 2.36 2.85", "Al -1.68 -2.34 -2.85"]}}, "notes_on_the_results": {"doubts": ["A self-interstitial's strain reaches much farther than those of the solutes on which the cells were tested. A dislocation with an edge component can absorb it as a step of climb, so the value is for one in each cell's length of line."]}, "run_times": ["PBEsol relaxation of the host alone in the dipole's cell, with a search for lower electronic states, in our DFT code (630 atoms): 513 s on 32 vCPUs (AMD EPYC).", "a search of a defect's sites and shapes, with the learned potential PET-MAD, 2 runs (243 to 630 atoms): 331 to 354 s each on 16 vCPUs (AMD EPYC, Intel Xeon).", "PBEsol relaxation of the defect in the dipole's cell, with a search for lower electronic states, in our DFT code, 3 runs (631 atoms): 32 s each on one H100.", "PBEsol single point of the host alone in the dipole's cell, on a finer mesh, in our DFT code (630 atoms): 22 s on one H100.", "PBEsol single point of the defect in the dipole's cell, on a finer mesh, in our DFT code, 3 runs (631 atoms): 23 s each on one H100.", "r²SCAN single point of the defect in the dipole's cell, with a search for lower electronic states, in our DFT code (631 atoms): 33 s on one H100.", "r²SCAN single point of the host alone in the dipole's cell, with a search for lower electronic states, in our DFT code (630 atoms): 591 s on 32 vCPUs (AMD EPYC).", "RPBE single point of the defect in the dipole's cell, with a search for lower electronic states, in our DFT code (631 atoms): 26 s on one H100.", "RPBE single point of the host alone in the dipole's cell, with a search for lower electronic states, in our DFT code (630 atoms): 409 s on 32 vCPUs (AMD EPYC).", "PBEsol relaxation of the host alone in the perfect supercell, with a search for lower electronic states, in our DFT code (243 atoms): 136 s on 8 vCPUs (AMD EPYC).", "PBEsol relaxation of the defect in the perfect supercell, with a search for lower electronic states, in our DFT code, 4 runs (244 atoms): 11 s each on one H100.", "PBEsol single point of the host alone in the perfect supercell, on a finer mesh, in our DFT code (243 atoms): 67 s on 32 vCPUs (AMD EPYC).", "PBEsol single point of the defect in the perfect supercell, on a finer mesh, in our DFT code, 2 runs (244 atoms): 11 s each on one H100.", "r²SCAN single point of the defect in the perfect supercell, with a search for lower electronic states, in our DFT code (244 atoms): 10 s on one H100.", "r²SCAN single point of the host alone in the perfect supercell, with a search for lower electronic states, in our DFT code (243 atoms): 176 s on 8 vCPUs (AMD EPYC).", "RPBE single point of the defect in the perfect supercell, with a search for lower electronic states, in our DFT code (244 atoms): 9 s on one H100.", "RPBE single point of the host alone in the perfect supercell, with a search for lower electronic states, in our DFT code (243 atoms): 156 s on 8 vCPUs (AMD EPYC)."]}